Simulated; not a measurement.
{"formula": "Y3AlGe3", "space_group": "Cmcm", "property": "Bader charges", "method": {"name": "r²SCAN, with Bader's analysis of the density", "program": "our DFT code", "known_error": "In our tests on over 100 crystals, our DFT code's and VASP's mean charges of an element differed by 0.01 e in the median, and by about 0.3 e at most, in perchlorates, where our DFT code's match a calculation with all the electrons."}, "notes": ["Sites are numbered by element in the order of the structure's list, and are given only where an element's atoms differ by 0.05 e or more.", "A Bader charge is not an oxidation state: in a salt it's usually smaller, and in an alloy it also counts how the atoms share the space.", "Our own script averages the atoms' charges, and gives any maximum of the density on a bond between two like atoms of a non-metal or metalloid to those atoms.", "Electrons between the atoms, as in an electride, count as an atom's unless the density has a maximum there."], "structure": {"cell": {"a": 4.147, "b": 10.627, "c": 13.772}, "sites": [["Y", "4c", 0, 0.0183, 0.25], ["Y", "8f", 0, 0.3024, 0.1005], ["Al", "4a", 0, 0, 0], ["Ge", "4c", 0, 0.7447, 0.25], ["Ge", "8f", 0, 0.4091, 0.602]], "relaxed_in": "r²SCAN", "starting_structure": "a guess, made by putting other elements into another crystal's structure, and relaxing or resizing it with learned potentials"}, "values": {"mean_charges_e": {"Y": 1.54, "Al": 0.48, "Ge": -1.7}, "charges_of_unlike_sites_e": {"Ge1": -1.43, "Ge2": -1.83}, "mean_basin_volumes_Å3": {"Y": 16.8, "Al": 17.6, "Ge": 28.0}}, "ground_state": {"method": "r²SCAN", "program": "our DFT code", "energy_above_hull_meV_per_atom": 6, "magnetic_order": "none"}, "run_times": {"this_property": ["Our DFT code, r²SCAN single point with Bader charges (14 atoms, 288 k-points): 18 s on 16 vCPUs (AMD EPYC)."]}}